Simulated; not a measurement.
{"series": "The dislocations of AlP, each in its lowest form found", "what_changes": "the dislocation", "about": "These values are gathered from the members' own records, and the series may have further members that aren't given here. A pair of members is compared in the methods that have both. The methods disagree on it if two put it in opposite orders, each by more than any stated margin, and it's otherwise too close to tell if one is within that margin. Signs are counted likewise. A percentage is null where the mean size is within the margin. Agreement between methods doesn't show that they're right.", "quantities": [{"quantity": "the excess energy in that array, in eV for each Å of line", "methods_and_checks": ["Plane-wave PAW DFT, on periodic arrays of dislocations 1 to 4 nm apart. r²SCAN relaxed the structures, and the other methods are single points. This kind of calculation missed its check against measurements. Only 4 of 11 HSE06 level depths were within a factor of 1.5 (median error 61%), and those of partials in CdTe, ZnSe and GaN, which charge each other in these cells, were 680–850% too deep. r²SCAN matched 9 of 11 imaged forms, no better than guessing, missing AlN's edge and GaN's mixed core. Two spacings in CdTe were 1% and 11% too wide. Energies and bond lengths are unchecked."], "members": [{"member": "30° Shockley partial", "r²SCAN": 0.459, "HSE06": 0.446, "dielectric-dependent r²SCAN hybrid": 0.472}, {"member": "90° Shockley partial", "r²SCAN": 0.69, "HSE06": 0.674, "dielectric-dependent r²SCAN hybrid": 0.708}, {"member": "perfect screw dislocation", "r²SCAN": 0.878, "HSE06": 0.869, "dielectric-dependent r²SCAN hybrid": 0.904}, {"member": "Frank partial of interstitial type", "r²SCAN": 1.206, "HSE06": 1.188, "dielectric-dependent r²SCAN hybrid": 1.242}, {"member": "Frank partial of vacancy type", "r²SCAN": 1.199, "HSE06": 1.181, "dielectric-dependent r²SCAN hybrid": 1.234}, {"member": "perfect 60° dislocation", "r²SCAN": 1.146, "HSE06": 1.127, "dielectric-dependent r²SCAN hybrid": 1.172}, {"member": "Lomer edge dislocation", "note": "So whatever happens over about 5 Å from a core may owe more to the cell than to a lone dislocation.", "r²SCAN": 1.252, "HSE06": 1.229, "dielectric-dependent r²SCAN hybrid": 1.28}], "agreement": {"margin": 0.005, "all methods": {"on_each_member's_sign": {"agree": 7, "disagree": 0}, "on_each_pair's_order": {"agree": 21, "disagree": 0}}, "HSE06 against r²SCAN": {"on_each_member's_sign": {"agree": 7, "disagree": 0}, "on_each_pair's_order": {"agree": 21, "disagree": 0}, "mean_difference": -0.0166, "mean_absolute_difference_as_percent_of_the_mean_size": 1.7, "mean_absolute_difference_in_changes_between_members_as_percent_of_their_mean_size": 1.5}, "dielectric-dependent r²SCAN hybrid against r²SCAN": {"on_each_member's_sign": {"agree": 7, "disagree": 0}, "on_each_pair's_order": {"agree": 21, "disagree": 0}, "mean_difference": 0.026, "mean_absolute_difference_as_percent_of_the_mean_size": 2.7, "mean_absolute_difference_in_changes_between_members_as_percent_of_their_mean_size": 2.8}}}, {"quantity": "how far the array's Kohn–Sham gap lies below the crystal's, in eV", "methods_and_checks": ["Plane-wave PAW DFT, on periodic arrays of dislocations 1 to 4 nm apart. r²SCAN relaxed the structures, and the other methods are single points. This kind of calculation missed its check against measurements. Only 4 of 11 HSE06 level depths were within a factor of 1.5 (median error 61%), and those of partials in CdTe, ZnSe and GaN, which charge each other in these cells, were 680–850% too deep. r²SCAN matched 9 of 11 imaged forms, no better than guessing, missing AlN's edge and GaN's mixed core. Two spacings in CdTe were 1% and 11% too wide. Energies and bond lengths are unchecked."], "members": [{"member": "30° Shockley partial", "r²SCAN": 1.11, "HSE06": 1.03, "dielectric-dependent r²SCAN hybrid": 1.14}, {"member": "90° Shockley partial", "r²SCAN": 1.28, "HSE06": 1.24, "dielectric-dependent r²SCAN hybrid": 1.32}, {"member": "perfect screw dislocation", "r²SCAN": 0.38, "HSE06": 0.37, "dielectric-dependent r²SCAN hybrid": 0.38}, {"member": "Frank partial of interstitial type", "r²SCAN": 1.66, "HSE06": 1.79, "dielectric-dependent r²SCAN hybrid": 1.73}, {"member": "Frank partial of vacancy type", "r²SCAN": 1.67, "HSE06": 1.8, "dielectric-dependent r²SCAN hybrid": 1.74}, {"member": "perfect 60° dislocation", "r²SCAN": 1.11, "HSE06": 1.09, "dielectric-dependent r²SCAN hybrid": 1.13}, {"member": "Lomer edge dislocation", "note": "So whatever happens over about 5 Å from a core may owe more to the cell than to a lone dislocation.", "r²SCAN": 1.14, "HSE06": 1.16, "dielectric-dependent r²SCAN hybrid": 1.21}], "agreement": {"margin": 0.03, "all methods": {"on_each_member's_sign": {"agree": 7, "disagree": 0}, "on_each_pair's_order": {"agree": 17, "disagree": 0, "too_close_to_tell": 4}}, "HSE06 against r²SCAN": {"on_each_member's_sign": {"agree": 7, "disagree": 0}, "on_each_pair's_order": {"agree": 17, "disagree": 0, "too_close_to_tell": 4}, "mean_difference": 0.0186, "mean_absolute_difference_as_percent_of_the_mean_size": 5.1, "mean_absolute_difference_in_changes_between_members_as_percent_of_their_mean_size": 19.6}, "dielectric-dependent r²SCAN hybrid against r²SCAN": {"on_each_member's_sign": {"agree": 7, "disagree": 0}, "on_each_pair's_order": {"agree": 17, "disagree": 0, "too_close_to_tell": 4}, "mean_difference": 0.0429, "mean_absolute_difference_as_percent_of_the_mean_size": 3.6, "mean_absolute_difference_in_changes_between_members_as_percent_of_their_mean_size": 6.8}}}]}